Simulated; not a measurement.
{"reaction": "WClF5 + HCl → WCl2F4 + HF", "what": "Protolysis in the gas: the Cl of HCl takes the place of F on W, and that leaves with its H.", "about": "One reaction of two uncharged molecules in the gas. The first is a precursor for atomic layer or chemical vapour deposition, a fragment of one or the product of its earlier exchanges, and the other a co-reactant, etchant, by-product or radical that it may meet. Such reactions run where doses overlap, and are only analogues of those on a surface. The reaction was listed by rule, so the same pair may react faster in another way, and its molecules may never have been made. Each is taken as a monomer, though some, such as BH3 and many of Al's, dimerise. Formulas show which atoms are joined, and no multiple bonds.", "method": {"program": "PySCF 2.15.1, in Gaussian basis sets with density fitting. Elements beyond Kr have scalar-relativistic core potentials, and lighter ones no relativity.", "search": "The learned potential OrbMol-v2 searched each molecule's shapes, conformers and spins. It sought the path from random guesses with the bonds half made, and by drawing the free molecules together, and followed each saddle down on both sides. Isomers of one complex are taken to interconvert freely.", "structures": "The lowest few forms of each molecule and the lowest path's saddles were relaxed in ωB97X-D3(BJ), in def2-TZVP with def2-SVP on C and H. So were that path's intermediates, and the reactants' complex and the deepest one where the potential binds them by over 34 kJ/mol, in one whole spin. That functional also gave the harmonic vibrations (by finite differences), the dipoles, the Mayer bond orders and the Hirshfeld charges, whose free atoms are spherical, spin-restricted Hartree–Fock ones.", "energies": "Single points on those structures in def2-TZVPD, with no counterpoise correction. ωB97M-V is the main method, and each molecule has the spin that is lowest in it. Open shells are unrestricted, and so is a singlet saddle, pair's complex or molecule with a partly filled d shell, where ωB97X-D3(BJ) finds that lower. Those states were tested for stability only in that functional, from which the others start. The d⁰ molecules of Cr, Ru and Os were tested too, unless a doubt says otherwise, but are taken as open shells only where all four functionals prefer that by 8 kJ/mol or more, since exact exchange favours it. Other singlet molecules are restricted and untested. r²SCAN has no exact exchange, and usually puts barriers too low. Spin–orbit coupling is left out, but for the levels of free O, OH and halogen atoms, which are from separate first-order PBE0 runs in our DFT code.", "CCSD(T)": "On restricted Hartree–Fock orbitals with a frozen core, in def2-TZVPP, plus MP2's change on going to def2-QZVPP. It isn't extrapolated to a complete basis. Transition metals' outer s and p shells, and the d shells of Ga to Br and In to I, are correlated in these valence bases with no counterpoise correction, which overbinds their saddles and complexes (by up to 26 kJ/mol, or 39%, in a few tests in MP2).", "thermal_terms": "Ideal gases at 1 bar, of rigid rotors with unscaled harmonic vibrations, each in one conformer. The entropy of modes under about 100 cm⁻¹ is damped by Grimme's formula. All the methods share these terms.", "rates": "Transition-state theory from the free reactants over each saddle, with Eckart's tunnelling. That is in series with their meeting, as hard spheres 5 Å across, and with the products' parting, by detailed balance with such a meeting (or for a single product, with its falling apart at kT/h). They're forward rates, in the limit of high pressure, with any complex in a steady state. An error of 10 kJ/mol changes one eightfold at 300 °C. The shared entropies' error can be tenfold too, and isn't in the spread."}, "known_errors": ["Against measurements on small molecules, ωB97M-V missed three of our five marks. Its reaction enthalpies are off by 7 kJ/mol on average (8%) in 27 cases with no transition metal, which passed, and by 20 (24%) in 14 with one, which missed. Its 16 rates of abstraction are off threefold on average, which passed. Its 12 other rates are off twentyfold, and their changes between like cases by 106%, which missed. The worst are its only two of transition metals: Ti(NMe2)4 with NH3 is ten million times too slow, for no known reason, and Fe(CO)4 with H2, which changes spin, 20,000 times too fast. Its 20 activation energies are off by 7 kJ/mol (42%), which missed. In that order CCSD(T), which lacks that Ti case, is off by 6%, 16%, elevenfold, eightfold and 21%. Four more cases have no calculated rate. Nearly all the rates are of silanes and germanes, and none is of Mo, W, Ru, Rh or Ir, nor of an exchange between centres, a silylation, an addition to an oxo or a transfer of O.", "In 47 random cases with a rate, most of them small, a separate search from other random starts gave one over ten times higher in 1 (2%), by 300,000 times, and over ten times lower in 2.", "DFT refines only the potential's lowest saddle for a stage, unless that fails. "], "molecules": {"WClF5": {"spin": "singlet", "reacting_bonds": ["W–F 1.84 Å, order 1.09"], "charges_e": ["W +0.91"], "dipole_D": 0.76, "symmetry_number": 4}, "HCl": {"spin": "singlet", "reacting_bonds": ["H–Cl 1.28 Å, order 0.99"], "dipole_D": 1.26, "symmetry_number": 1}, "WCl2F4": {"spin": "singlet", "reacting_bonds": ["W–Cl 2.27 Å, order 1.14"], "charges_e": ["W +0.84"], "dipole_D": 0.0, "symmetry_number": 8}, "HF": {"spin": "singlet", "reacting_bonds": ["H–F 0.93 Å, order 0.97"], "dipole_D": 1.9, "symmetry_number": 1}}, "reaction_enthalpy_at_298_K_kJ_mol": {"ωB97M-V": 38.8, "PW6B95-D3(BJ)": 28.7, "PBE0-D3(BJ)": 27.4, "r²SCAN-D4": 35.5, "CCSD(T)": 32.0, "range": "11.4 kJ/mol, 35% of their mean size", "signs": "agree"}, "of_which_zero_point_kJ_mol": 3.7, "reaction_entropy_at_298_K_J_mol_K": -8.4, "ωB97M-V_reaction_free_energy_at_1_bar_kJ_mol": {"100 °C": 42.1, "200 °C": 43.0, "300 °C": 43.9, "400 °C": 44.9}, "paths": [{"whole_spin": "singlet", "tries": 192, "path": "The lowest found. A lower one may exist.", "stages": [{"saddle_between": "the reactants' complex and the products' complex, by descents in DFT", "imaginary_mode_cm-1": "501i", "enthalpy_over_the_free_reactants_at_298_K_kJ_mol": {"ωB97M-V": 103.0, "PW6B95-D3(BJ)": 100.4, "PBE0-D3(BJ)": 96.9, "r²SCAN-D4": 89.8, "CCSD(T)": 105.1, "range": "15.3 kJ/mol, 15% of their mean size", "signs": "agree"}, "of_which_zero_point_kJ_mol": 1.9, "entropy_at_298_K_J_mol_K": -140.5, "parting": ["W–F 2.08 Å, order 0.57", "H–Cl 1.46 Å, order 0.61"], "forming": ["W–Cl 2.67 Å, order 0.52", "H–F 1.23 Å, order 0.34"], "charge_on_the_first_reactants_atoms_e": -0.04, "structure_Å": "W 0.00 0.00 0.00; Cl 0.15 0.82 2.13; F -1.17 1.43 -0.02; F -1.42 -1.14 0.11; F 1.08 -1.23 0.85; F 0.67 -1.37 -1.41; F 1.36 0.99 -0.70; Cl -0.91 0.28 -2.49; H 0.01 -0.83 -2.29"}]}], "rates": {"°C": [100, 200, 300, 400], "log10_rate_constant_cm3_per_molecule_and_s": {"ωB97M-V": [-28.1, -25.0, -22.9, -21.4], "PW6B95-D3(BJ)": [-27.8, -24.7, -22.6, -21.2], "PBE0-D3(BJ)": [-27.3, -24.3, -22.3, -20.9], "r²SCAN-D4": [-26.3, -23.5, -21.7, -20.3], "CCSD(T)": [-28.4, -25.2, -23.0, -21.5], "range": [2.1, 1.7, 1.3, 1.2]}, "ωB97M-V_log10_chance_per_collision": [-18.7, -15.6, -13.5, -12.1], "ωB97M-V_limited_at_300_°C_by": "a saddle", "ωB97M-V_tunnelling_factor_at_the_highest_saddle": [1.2, 1.1, 1.1, 1.1]}, "run_times": ["search over shapes, conformers and spins, with the learned potential OrbMol-v2, 4 runs (2 to 7 atoms): 10 to 24 s each on 4 vCPUs (AMD EPYC).", "ωB97X-D3(BJ) relaxations and vibrations, and single points in four functionals, in PySCF, 2 runs (7 atoms): 458 to 659 s each on 8 vCPUs (AMD EPYC).", "ωB97X-D3(BJ) relaxations and vibrations, and single points in four functionals, in PySCF, 2 runs (2 atoms): 8 to 10 s each on 4 vCPUs (AMD EPYC).", "search for a reaction's path, with the learned potential OrbMol-v2, 2 runs (9 atoms): 188 to 258 s each on 16 vCPUs (Intel Xeon).", "ωB97X-D3(BJ) saddle search and vibrations, and single points in four functionals, in PySCF (9 atoms): 1,836 s on 8 vCPUs (AMD EPYC).", "CCSD(T) in a triple-zeta basis, and MP2 in that and a quadruple-zeta one, in PySCF, 3 runs (7 to 9 atoms): 880 to 2,379 s each on 16 vCPUs (AMD EPYC, Intel Xeon).", "CCSD(T) in a triple-zeta basis, and MP2 in that and a quadruple-zeta one, in PySCF, 2 runs (2 atoms): 4 s each on 4 vCPUs (AMD EPYC)."]}